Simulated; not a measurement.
{"property": "wetting of a surface by a metal: the energies of its first pseudomorphic layers", "metal": "Os", "substrate": "Re(0001)", "series": ["Whole layers on Re(0001), by the metal", "Whole layers of Os, by the substrate"], "slab": "The slab was cut from the bulk crystal, and its lowest 2 atoms are held. Its cell has 8 atoms.", "method": "Plane-wave PAW DFT, with a dipole correction, a 17×17 k-mesh and 0.15 eV of Gaussian smearing, from which the energies are extrapolated to none. r²SCAN+rVV10 (cutoff 570 eV) chose the structures. PBEsol (420 eV), rev-vdW-DF2 (420 eV) and RPBE (420 eV) relaxed those again wherever they give a value, with no wider search. Each of these has its own lattice constant, with r²SCAN+rVV10's c/a. In the DFT code each final energy had a search for lower electronic states with collinear spins, which doesn't try every magnetic order. There is no spin–orbit, zero-point or thermal term, and no vibrations were calculated. The free atom is in each method's lowest state, which needn't be the real atom's.", "search": "Each layer has one atom in the face's smallest cell. It was relaxed from each deep hollow of the best stack so far. Each method then relaxed the best again from a shifted start with no symmetry, while the other places may be saddles. The buried layer began as the first, with its atom and the substrate's top one swapped. The face's smallest cell allows nothing with a longer period, such as a slightly denser or looser layer, a dislocation, a ripple, or an alloy or antiferromagnetic order within a layer, any of which could lie lower. The clean face is unreconstructed too, which favours wetting where the real one reconstructs.", "definitions": "A layer's energy is the best stack's with it less the best without it, for each atom, over the unstrained bulk metal. If the first is negative, a whole layer is lower than large islands on this bare surface, so the metal wets it in equilibrium. If it's positive, this pseudomorphic layer alone doesn't wet.", "known_errors": "This method missed our own mark against measurements. In r²SCAN+rVV10 the first layer's sign gave the observed growth in 29 of 35 pairs, and wrongly said 'wets' in 1 and 'does not wet' in 5, while guessing that metals alone are wetted gets 29. Most of the latter misses are cobalt's. Real growth needn't be in equilibrium, and no nitride or carbide was among those pairs. On twelve of their own faces, metals' layers, which should be zero, were within 0.04 eV of it (about 1% of their cohesive energies). The smallest cell can hold a layer that isn't stable. Growing a stack layer by layer can miss a lower one. ", "layers'_energies_over_the_bulk_metal_eV": {"layer 1": {"r²SCAN+rVV10": -0.16, "PBEsol": -0.14, "rev-vdW-DF2": -0.14, "RPBE": -0.17}, "layer 2": {"r²SCAN+rVV10": 0.26, "PBEsol": 0.24, "rev-vdW-DF2": 0.23, "RPBE": 0.24}, "layer 3": {"r²SCAN+rVV10": -0.01, "PBEsol": -0.01, "rev-vdW-DF2": 0.0, "RPBE": -0.01}}, "agreement_on_the_sign": {"layer 1": "all 4 methods agree", "layer 2": "all 4 methods agree", "layer 3": "too close to tell, as a value is within 0.04 eV of zero"}, "first_layer's_change_of_the_surface_energy_J_per_m2": {"r²SCAN+rVV10": -0.39, "PBEsol": -0.35, "rev-vdW-DF2": -0.34, "RPBE": -0.41}, "first_layer's_binding_against_free_atoms_eV": {"r²SCAN+rVV10": 8.72, "PBEsol": 9.6, "rev-vdW-DF2": 8.85, "RPBE": 7.77}, "first_layer_buried_under_the_substrate's_top_layer_over_lying_on_it_eV": {"r²SCAN+rVV10": 0.1, "PBEsol": 0.09, "rev-vdW-DF2": 0.1, "RPBE": 0.12}, "free_atom's_unpaired_electrons": {"r²SCAN+rVV10": 4.0, "PBEsol": 4.0, "rev-vdW-DF2": 4.0, "RPBE": 4.0}, "bulk_metal_cohesive_energy_eV": {"r²SCAN+rVV10": 8.56, "PBEsol": 9.46, "rev-vdW-DF2": 8.71, "RPBE": 7.59}, "in_r²SCAN+rVV10": {"surface_cell_ang": [[2.752, 0.0], [1.376, 2.383]], "bulk_metal": "hcp, with a = 2.731 Å and c = 4.309 Å", "principal_strains_of_the_layers_percent": {"against its own hcp (0001)": [0.8, 0.8]}, "clean_slab": {"work_function_eV": 5.07}, "with 1 layer": {"neighbours_beneath_from_the_first_layer_up": ["3 Re at 2.59 Å, and straight above Re at a depth of 4.35 Å"], "top_layer's_other_places_over_this_one_eV": {"3 Re at 2.60 Å": 0.16}, "bader_charges_from_the_first_layer_up_e": [-0.24], "Hirshfeld_moments_from_the_first_layer_up_muB": [0.0], "top_layer's_d_band_centre_within_-10_to_8_eV_of_the_Fermi_level_eV": -1.61, "work_function_eV": 4.92, "atoms_ang": ["Re 0.000 0.000 2.000", "Re 2.752 1.589 4.226", "Re 0.001 0.000 6.469", "Re 2.753 1.588 8.695", "Re 0.002 -0.001 10.908", "Re 2.754 1.587 13.178", "Re 0.003 -0.002 15.345", "Re 2.755 1.586 17.652", "Os 4.131 2.381 19.697"]}, "with 2 layers": {"neighbours_beneath_from_the_first_layer_up": ["3 Re at 2.69 Å, and straight above Re at a depth of 4.40 Å", "3 Os at 2.61 Å, and straight above Re at a depth of 4.24 Å"], "top_layer's_other_places_over_this_one_eV": {"3 Os at 2.62 Å": 0.27}, "bader_charges_from_the_first_layer_up_e": [-0.04, -0.09], "Hirshfeld_moments_from_the_first_layer_up_muB": [0.0, 0.0], "top_layer's_d_band_centre_within_-10_to_8_eV_of_the_Fermi_level_eV": -1.64, "work_function_eV": 5.37, "atoms_ang": ["Re 0.000 0.000 2.000", "Re 2.752 1.589 4.226", "Re 0.000 0.000 6.478", "Re 2.752 1.589 8.686", "Re 0.000 0.000 10.927", "Re 2.752 1.589 13.152", "Re 0.000 0.000 15.376", "Re 2.751 1.589 17.603", "Os 4.127 2.383 19.775", "Os 6.878 3.972 21.843"]}, "with 3 layers": {"neighbours_beneath_from_the_first_layer_up": ["2 Re at 2.70 Å and 1 Re at 2.71 Å, and straight above Re at a depth of 4.39 Å", "3 Os at 2.68 Å, and straight above Re at a depth of 4.34 Å", "3 Os at 2.60 Å, and straight above Os at a depth of 4.22 Å"], "top_layer's_other_places_over_this_one_eV": {"3 Os at 2.63 Å": 0.23}, "bader_charges_from_the_first_layer_up_e": [-0.16, 0.09, -0.08], "Hirshfeld_moments_from_the_first_layer_up_muB": [0.0, 0.0, 0.0], "top_layer's_d_band_centre_within_-10_to_8_eV_of_the_Fermi_level_eV": -1.75, "work_function_eV": 5.43, "atoms_ang": ["Re 0.000 0.000 2.000", "Re 2.752 1.589 4.226", "Re 0.000 -0.001 6.483", "Re 2.751 1.586 8.681", "Re -0.001 -0.003 10.936", "Re 2.750 1.585 13.143", "Re -0.001 -0.005 15.392", "Re 2.750 1.583 17.596", "Os 4.125 2.377 19.785", "Os 6.877 3.965 21.939", "Os 8.252 4.759 24.002"]}, "with the buried layer": {"top_atoms_ang": ["Re 2.753 1.588 13.162", "Re 0.002 -0.001 15.342", "Os 2.755 1.587 17.582", "Re 4.131 2.381 19.655"]}}, "run_times": ["r²SCAN+rVV10 relaxation of a bulk metal in the DFT code, 2 runs (2 atoms): 15 to 18 s each on 8 vCPUs (AMD EPYC).", "r²SCAN+rVV10 relaxation of a clean slab (8 atoms): 96 s on 16 vCPUs (AMD EPYC).", "r²SCAN+rVV10 relaxation of whole layers, with the search for lower states, in the DFT code, 8 runs (9 to 11 atoms): 247 to 525 s each on 8 vCPUs (AMD EPYC).", "r²SCAN+rVV10 relaxation of whole layers from a shifted start, with no symmetry, in the DFT code, 4 runs (9 to 11 atoms): 84 to 159 s each on 8 vCPUs (AMD EPYC).", "PBEsol relaxation of a bulk metal in the DFT code, 2 runs (2 atoms): 9 s each on 8 vCPUs (AMD EPYC).", "PBEsol relaxation of a clean slab (8 atoms): 9 s on 16 vCPUs (AMD EPYC).", "PBEsol relaxation of whole layers, with the search for lower states, in the DFT code, 4 runs (9 to 11 atoms): 141 to 213 s each on 8 vCPUs (AMD EPYC).", "PBEsol relaxation of whole layers from a shifted start, with no symmetry, in the DFT code, 4 runs (9 to 11 atoms): 60 to 104 s each on 8 vCPUs (AMD EPYC).", "rev-vdW-DF2 relaxation of a bulk metal in the DFT code, 2 runs (2 atoms): 11 to 17 s each on 8 vCPUs (AMD EPYC).", "rev-vdW-DF2 relaxation of a clean slab (8 atoms): 9 s on 16 vCPUs (AMD EPYC).", "rev-vdW-DF2 relaxation of whole layers, with the search for lower states, in the DFT code, 4 runs (9 to 11 atoms): 123 to 168 s each on 8 vCPUs (AMD EPYC).", "rev-vdW-DF2 relaxation of whole layers from a shifted start, with no symmetry, in the DFT code, 4 runs (9 to 11 atoms): 63 to 84 s each on 8 vCPUs (AMD EPYC).", "RPBE relaxation of a bulk metal in the DFT code, 2 runs (2 atoms): 8 to 9 s each on 8 vCPUs (AMD EPYC).", "RPBE relaxation of a clean slab (8 atoms): 6 s on 16 vCPUs (AMD EPYC).", "RPBE relaxation of whole layers, with the search for lower states, in the DFT code, 4 runs (9 to 11 atoms): 127 to 212 s each on 8 vCPUs (AMD EPYC).", "RPBE relaxation of whole layers from a shifted start, with no symmetry, in the DFT code, 4 runs (9 to 11 atoms): 61 to 76 s each on 8 vCPUs (AMD EPYC).", "r²SCAN+rVV10 single point of a clean slab, with the search for lower states, in the DFT code (8 atoms): 136 s on 16 vCPUs (AMD EPYC).", "r²SCAN+rVV10 states of a free atom in the DFT code (1 atoms): 363 s on 8 vCPUs (AMD EPYC).", "PBEsol single point of a clean slab, with the search for lower states, in the DFT code (8 atoms): 35 s on 16 vCPUs (AMD EPYC).", "PBEsol states of a free atom in the DFT code (1 atoms): 23 s on 8 vCPUs (AMD EPYC).", "rev-vdW-DF2 single point of a clean slab, with the search for lower states, in the DFT code (8 atoms): 41 s on 16 vCPUs (AMD EPYC).", "rev-vdW-DF2 states of a free atom in the DFT code (1 atoms): 43 s on 8 vCPUs (AMD EPYC).", "RPBE single point of a clean slab, with the search for lower states, in the DFT code (8 atoms): 48 s on 16 vCPUs (AMD EPYC).", "RPBE states of a free atom in the DFT code (1 atoms): 55 s on 8 vCPUs (AMD EPYC)."]}